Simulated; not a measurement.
{"material": "I-4 ZnGa₂S₄(100) on Pbcn BiVO₄(010)", "family": "junctions of semiconductors and insulators", "design": {"substrate": "BiVO4 Pbcn", "film": "ZnGa2S4", "fit": 1}, "method": "One abrupt interface between two stoichiometric slabs in vacuum, at 0 K, with the film strained to the substrate. Indices are on the axes of each space group's standard setting. Each crystal was relaxed beforehand in r²SCAN+rVV10 in VASP. The learned potential PET-MAD ranked its faces and endings, and with D3 chose the arrangement, and but for magnetic metals and some other magnets set the film's thinning and inner displacements and each slab's far face, which DFT holds as they are. r²SCAN+rVV10 in our DFT code (PAW, 480 eV, dipole correction) relaxed up to 6 Å on each side of the interface, and the same atoms of each slab alone, for up to three pairs of endings. The values are those of the pair with the highest work of separation less the cost of its two cuts, which is the potential's less what the bare slabs gain in DFT. Band edges are those of the unstrained bulk crystals in HSE06, plus any spin–orbit shift from r²SCAN in VASP, lined up by the atoms' potentials in each slab's middle, and followed to the interface along any field there.", "check_against_measurements": {"summary": "The valence offsets were compared with published measurements on 103 pairs, whatever face was measured, and the conduction offsets on 40, many of them derived from measured gaps. They were 0.91 and 0.93 eV off (root mean square). Half of the valence offsets were within 0.38 eV, but 19 missed by over 1 eV, and the worst by 3.9 eV. Sorted afterwards, those with a face that is said to be made neutral by a partly filled plane, or with a warning of a field, did no better than predicting no change, and those with a gap of over 6 eV were about 1.2 eV off. The work and the dipole are unchecked. About a fifth of the library was added after this comparison: most of its magnets, ordered alloys and semimetals, every crystal of over 24 atoms, and those with Pr, Nd or a noble gas.", "properties": {"valence offset": {"bar": "missed, with a mean error in a change of 0.92 eV, against a bar of 0.35 and 1.76 for predicting no change", "least_change_taken_as_resolved": "0.95 eV"}, "conduction offset": {"bar": "missed, with a mean error in a change of 0.70 eV, against a bar of 0.35 and 1.42 for predicting no change", "least_change_taken_as_resolved": "0.95 eV"}}}, "warnings": ["Nothing tests how far the two crystals would react in time, or whether this interface could be grown. Other faces, endings or oxygen contents can give very different values."], "caution": "Some of these results are doubtful; see the notes after them.", "substrate": {"formula": "BiVO4", "space_group": "Pbcn", "lattice_lengths_A": [5.014, 11.925, 5.257], "face": "(010)", "cells_in_the_ending": 1, "outer_planes_before_relaxing": "O₂, BiV at 1.0 Å, O₂ at 1.9 Å, O₂ at 2.7 Å", "on_the_relaxed_bare_face": "each element's outermost atom lies at a depth of 0.0 Å for O, 0.9 Å for V and 1.0 Å for Bi", "hse06_gap_eV": 3.55, "r2scan_rvv10_gap_without_spin_orbit_coupling_eV": 2.7, "spin_orbit_coupling_included": true, "bare_ionisation_energy_eV": 8.15, "bare_electron_affinity_eV": 4.6}, "film": {"formula": "ZnGa2S4", "space_group": "I-4", "lattice_lengths_A": [5.279, 5.279, 10.337], "face": "(100)", "cells_in_the_ending": 1, "outer_planes_before_relaxing": "S₂, ZnGa₂ at 1.4 Å, S₄ at 2.7 Å (the cut goes through a plane of S₄, and leaves it partly filled, with S₂)", "on_the_relaxed_bare_face": "each element's outermost atom lies at a depth of 0.0 Å for S, 1.2 Å for Ga and 1.8 Å for Zn", "note": "The lattice lengths are the unstrained crystal's, and the bare levels the strained film's.", "hse06_gap_eV": 3.57, "r2scan_rvv10_gap_without_spin_orbit_coupling_eV": 2.95, "spin_orbit_coupling_included": true, "bare_ionisation_energy_eV": 7.72, "bare_electron_affinity_eV": 4.15}, "fit": "1 cell of ZnGa₂S₄(100) on 2 of BiVO₄(010), with [010] along [001], in 52.7 Å² and 145 atoms; the film is strained by −0.4% and −3.0% in the plane and +2.1% along its normal", "values": {"valence_offset_eV": 1.38, "conduction_offset_eV": 1.4, "work_of_separation_J_per_m2": 0.25, "shortest_distance_across_A": 1.91, "interface_dipole_eV": 0.95, "alignment": "staggered (type II), with the lower conduction edge in BiVO₄ and the higher valence edge in ZnGa₂S₄"}, "standard_errors": {}, "definitions": {"valence_offset_eV": "The film's valence edge less the substrate's.", "conduction_offset_eV": "The film's conduction edge less the substrate's.", "work_of_separation_J_per_m2": "The energy to part the interface into two relaxed slabs, with the film still strained.", "shortest_distance_across_A": "The shortest distance between an atom of the substrate and one of the film.", "interface_dipole_eV": "How far joining raises the film's levels against the substrate's, from where a common vacuum level puts them."}, "search": ["the learned potential PET-MAD, with D3's dispersion, relaxed 32 placings, and has a work of separation of 0.28 J/m² for this one", "BiVO₄ ends, before relaxing and in one cell of its face, in O₂, BiV at 1.0 Å, O₂ at 1.9 Å, O₂ at 2.7 Å", "ZnGa₂S₄ ends, before relaxing and in one cell of its face, in S₂, ZnGa₂ at 1.4 Å, S₄ at 2.7 Å (the cut goes through a plane of S₄, and leaves it partly filled, with S₂)"], "other_endings": [], "bonding": "shortest distance across 1.91 Å (Ga–O, the film's atom first); contacts within 1.17 times their covalent radii and 0.7 Å of both atoms' shortest: Ga–O 1.9 per nm² at 1.91 Å, Zn–O 1.9 per nm² at 2.10 Å, S–Bi 3.8 per nm² at 2.73–2.77 Å", "structure": {"cell_A": [[0.0, 5.257, 0.0], [-10.028, 0.0, 0.0], [0.0, 0.0, 56.0]], "symbols": "O O Bi V O O O O V Bi O O O O Bi V O O O O V Bi O O O O Bi V O O O O V Bi O O O O Bi V O O O O V Bi O O O O Bi V O O O O V Bi O O O O Bi V O O O O V Bi O O O O Bi V O O O O V Bi O O O O Bi V O O O O V Bi O O S S Zn Ga Ga S S S S Zn Ga Ga S S S S Zn Ga Ga S S S S Zn Ga Ga S S S S Zn Ga Ga S S S S Zn Ga Ga S S S S Zn Ga Ga S S", "substrate_atoms": 96, "positions_from_the_learned_potential_A": [[-1.75, 0.2, 6.76], [-3.27, 2.43, 6.77], [-5.01, 3.94, 7.74], [-2.51, 1.31, 7.72], [-1.23, 2.21, 8.63], [-3.78, 0.42, 8.63], [-3.81, 3.08, 9.48], [-1.2, 4.8, 9.48], [-2.51, 3.94, 10.32], [-5.01, 1.32, 10.43], [-3.22, 5.05, 11.35], [-1.79, 2.84, 11.35], [-4.28, 2.41, 12.71], [-0.74, 0.21, 12.71], [-2.51, 3.94, 13.6], [-5.01, 1.31, 13.75], [-3.74, 0.44, 14.61], [-1.28, 2.19, 14.61], [-1.28, 4.82, 15.42], [-3.74, 3.07, 15.42], [-5.01, 3.94, 16.27], [-2.51, 1.31, 16.43], [-0.74, 2.84, 17.32], [-4.28, 5.04, 17.32], [-1.77, 0.21, 18.67], [-3.24, 2.41, 18.67], [-5.01, 3.94, 19.56], [-2.51, 1.31, 19.72], [-1.23, 2.19, 20.57], [-3.79, 0.44, 20.57], [-3.79, 3.07, 21.38], [-1.23, 4.82, 21.38], [-2.51, 3.94, 22.24], [-5.01, 1.31, 22.39], [-3.24, 5.04, 23.28], [-1.77, 2.84, 23.28], [-4.28, 2.4, 24.63], [-0.74, 0.22, 24.59], [-2.52, 3.96, 25.46], [-5.01, 1.31, 25.68], [-3.68, 0.46, 26.52], [-1.3, 2.17, 26.52], [-1.22, 4.88, 27.26], [-3.7, 3.04, 27.33], [-4.91, 3.79, 28.37], [-2.43, 1.34, 28.21], [-1.08, 2.91, 29.12], [-3.93, 4.51, 29.65], [-6.76, 0.2, 6.76], [-8.29, 2.43, 6.77], [-10.03, 3.94, 7.74], [-7.52, 1.31, 7.72], [-6.24, 2.21, 8.63], [-8.8, 0.42, 8.63], [-8.83, 3.08, 9.48], [-6.21, 4.8, 9.48], [-7.52, 3.94, 10.32], [-0.0, 1.32, 10.43], [-8.24, 5.05, 11.35], [-6.81, 2.84, 11.35], [-9.29, 2.41, 12.71], [-5.75, 0.21, 12.71], [-7.52, 3.94, 13.6], [0.0, 1.31, 13.75], [-8.75, 0.44, 14.61], [-6.29, 2.19, 14.61], [-6.29, 4.82, 15.42], [-8.75, 3.07, 15.42], [0.0, 3.94, 16.27], [-7.52, 1.31, 16.43], [-5.75, 2.84, 17.32], [-9.29, 5.04, 17.32], [-6.78, 0.21, 18.67], [-8.26, 2.41, 18.67], [0.0, 3.94, 19.56], [-7.52, 1.31, 19.72], [-6.24, 2.19, 20.57], [-8.8, 0.44, 20.57], [-8.8, 3.07, 21.38], [-6.24, 4.82, 21.38], [-7.52, 3.94, 22.24], [0.0, 1.31, 22.39], [-8.26, 5.04, 23.28], [-6.78, 2.84, 23.28], [-9.29, 2.45, 24.69], [-5.73, 0.18, 24.68], [-7.54, 3.92, 25.55], [-0.0, 1.28, 25.66], [-8.74, 0.47, 26.47], [-6.32, 2.16, 26.48], [-6.06, 4.76, 27.54], [-8.78, 3.21, 27.48], [-0.11, 4.0, 28.31], [-7.53, 1.4, 28.42], [-5.68, 2.53, 29.14], [-9.64, 5.15, 29.45], [-8.52, 0.56, 49.24], [-5.77, 3.1, 49.14], [-9.28, 4.74, 47.49], [-5.02, 4.11, 47.39], [-7.2, 1.78, 48.01], [-3.27, 3.1, 46.41], [-0.95, 0.58, 46.37], [-5.98, 0.55, 46.38], [-8.27, 3.07, 46.35], [-4.61, 1.79, 44.98], [-9.62, 1.84, 45.02], [-2.11, 4.46, 44.99], [-8.32, 0.48, 43.72], [-5.94, 3.19, 43.67], [-0.93, 3.06, 43.65], [-3.29, 0.52, 43.58], [-9.65, 4.44, 42.32], [-4.62, 4.44, 42.31], [-7.13, 1.81, 42.31], [-3.3, 3.11, 41.02], [-0.93, 0.56, 40.97], [-5.95, 0.43, 40.95], [-8.31, 3.16, 40.91], [-4.63, 1.81, 39.62], [-9.63, 1.81, 39.62], [-2.12, 4.44, 39.61], [-8.32, 0.48, 38.33], [-5.94, 3.18, 38.28], [-0.94, 3.05, 38.26], [-3.3, 0.53, 38.21], [-9.65, 4.44, 36.93], [-4.62, 4.44, 36.93], [-7.13, 1.81, 36.92], [-3.25, 3.13, 35.66], [-1.04, 0.57, 35.66], [-5.9, 0.44, 35.57], [-8.33, 3.14, 35.54], [-4.46, 1.73, 34.27], [-9.77, 1.85, 34.3], [-2.08, 4.43, 34.19], [-8.37, 0.4, 33.3], [-5.65, 3.12, 32.9], [-0.89, 3.14, 32.84], [-3.19, 0.53, 32.68], [-9.14, 4.61, 31.38], [-4.62, 4.57, 31.42], [-7.15, 1.78, 31.96], [-6.6, 0.03, 30.66], [-8.74, 2.5, 30.63]], "relaxed_positions_A": [[-1.75, 0.2, 6.76], [-3.27, 2.43, 6.77], [-5.01, 3.94, 7.74], [-2.51, 1.31, 7.72], [-1.23, 2.21, 8.63], [-3.78, 0.42, 8.63], [-3.81, 3.08, 9.48], [-1.2, 4.8, 9.48], [-2.51, 3.94, 10.32], [-5.01, 1.32, 10.43], [-3.22, 5.05, 11.35], [-1.79, 2.84, 11.35], [-4.28, 2.41, 12.71], [-0.74, 0.21, 12.71], [-2.51, 3.94, 13.6], [-5.01, 1.31, 13.75], [-3.74, 0.44, 14.61], [-1.28, 2.19, 14.61], [-1.28, 4.82, 15.42], [-3.74, 3.07, 15.42], [-5.01, 3.94, 16.27], [-2.51, 1.31, 16.43], [-0.74, 2.84, 17.32], [-4.28, 5.04, 17.32], [-1.77, 0.21, 18.67], [-3.24, 2.41, 18.67], [-5.01, 3.94, 19.56], [-2.51, 1.31, 19.72], [-1.23, 2.19, 20.57], [-3.79, 0.44, 20.57], [-3.79, 3.07, 21.38], [-1.23, 4.82, 21.38], [-2.51, 3.94, 22.24], [-5.01, 1.31, 22.39], [-3.24, 5.04, 23.28], [-1.77, 2.84, 23.28], [-4.29, 2.4, 24.61], [-0.73, 0.21, 24.57], [-2.52, 3.96, 25.48], [-5.02, 1.31, 25.66], [-3.7, 0.45, 26.51], [-1.32, 2.17, 26.5], [-1.22, 4.88, 27.24], [-3.7, 3.05, 27.31], [-4.91, 3.79, 28.37], [-2.45, 1.34, 28.19], [-1.09, 2.91, 29.11], [-3.92, 4.51, 29.64], [-6.76, 0.2, 6.76], [-8.29, 2.43, 6.77], [-10.03, 3.94, 7.74], [-7.52, 1.31, 7.72], [-6.24, 2.21, 8.63], [-8.8, 0.42, 8.63], [-8.83, 3.08, 9.48], [-6.21, 4.8, 9.48], [-7.52, 3.94, 10.32], [-0.0, 1.32, 10.43], [-8.24, 5.05, 11.35], [-6.81, 2.84, 11.35], [-9.29, 2.41, 12.71], [-5.75, 0.21, 12.71], [-7.52, 3.94, 13.6], [0.0, 1.31, 13.75], [-8.75, 0.44, 14.61], [-6.29, 2.19, 14.61], [-6.29, 4.82, 15.42], [-8.75, 3.07, 15.42], [0.0, 3.94, 16.27], [-7.52, 1.31, 16.43], [-5.75, 2.84, 17.32], [-9.29, 5.04, 17.32], [-6.78, 0.21, 18.67], [-8.26, 2.41, 18.67], [0.0, 3.94, 19.56], [-7.52, 1.31, 19.72], [-6.24, 2.19, 20.57], [-8.8, 0.44, 20.57], [-8.8, 3.07, 21.38], [-6.24, 4.82, 21.38], [-7.52, 3.94, 22.24], [0.0, 1.31, 22.39], [-8.26, 5.04, 23.28], [-6.78, 2.84, 23.28], [-9.29, 2.44, 24.69], [-5.73, 0.18, 24.65], [-7.54, 3.91, 25.59], [-0.0, 1.28, 25.66], [-8.74, 0.47, 26.49], [-6.33, 2.15, 26.47], [-6.08, 4.73, 27.52], [-8.78, 3.21, 27.48], [-0.11, 4.0, 28.31], [-7.53, 1.4, 28.45], [-5.65, 2.51, 29.13], [-9.66, 5.15, 29.46], [-8.53, 0.56, 49.26], [-5.78, 3.1, 49.16], [-9.29, 4.74, 47.52], [-5.03, 4.11, 47.41], [-7.22, 1.78, 48.03], [-3.29, 3.1, 46.43], [-0.96, 0.58, 46.39], [-6.0, 0.55, 46.41], [-8.28, 3.07, 46.37], [-4.62, 1.78, 45.01], [-9.64, 1.84, 45.04], [-2.12, 4.46, 45.02], [-8.33, 0.48, 43.74], [-5.95, 3.19, 43.69], [-0.94, 3.06, 43.67], [-3.3, 0.52, 43.61], [-9.66, 4.43, 42.34], [-4.63, 4.44, 42.34], [-7.15, 1.81, 42.33], [-3.31, 3.11, 41.05], [-0.94, 0.55, 41.0], [-5.96, 0.43, 40.98], [-8.33, 3.15, 40.93], [-4.65, 1.81, 39.65], [-9.64, 1.81, 39.64], [-2.13, 4.44, 39.64], [-8.33, 0.48, 38.35], [-5.95, 3.18, 38.3], [-0.95, 3.05, 38.28], [-3.31, 0.53, 38.24], [-9.66, 4.43, 36.95], [-4.63, 4.44, 36.95], [-7.15, 1.81, 36.95], [-3.26, 3.12, 35.68], [-1.05, 0.58, 35.68], [-5.93, 0.43, 35.58], [-8.34, 3.15, 35.56], [-4.48, 1.73, 34.31], [-9.77, 1.85, 34.33], [-2.1, 4.43, 34.23], [-8.39, 0.38, 33.32], [-5.65, 3.1, 32.89], [-0.91, 3.14, 32.86], [-3.21, 0.52, 32.71], [-9.26, 4.59, 31.45], [-4.62, 4.56, 31.42], [-7.17, 1.75, 31.97], [-6.6, 0.01, 30.65], [-8.73, 2.52, 30.63]], "largest_force_eV_per_A": 0.037}, "notes_on_the_results": {"known_limit": "Our DFT code often warns that a k-mesh, which is shifted off Γ, lacks the crystal's symmetry. For 107 bulk crystals with that warning, the HSE06 gaps were within 0.1 eV of VASP's. Its effect on the slabs is untested. Pbcn BiVO₄'s gap here, which adds spin–orbit shifts from r²SCAN in VASP to HSE06's edges at a set of k-points, is probably wider than HSE06's own. ", "warnings": ["ZnGa₂S₄'s bare levels, and so the dipole, are those of its partly filled plane, and may be far from a real surface's. So may the line-up, where the crystals hardly bond."]}, "run_times": ["structure search with the learned potential PET-MAD and D3 (145 atoms): 272 s on 16 vCPUs (AMD EPYC).", "r²SCAN+rVV10 potentials and edges of a bulk crystal in our DFT code, 2 runs (7 to 24 atoms): 5 to 9 s each on 16 vCPUs (AMD EPYC).", "HSE06 band edges of a bulk crystal in our DFT code (24 atoms): 12 s on 60 vCPUs (AMD EPYC).", "HSE06 band edges of a bulk crystal in our DFT code (7 atoms): 12 s on 16 vCPUs (AMD EPYC).", "r²SCAN+rVV10 relaxation of a slab in our DFT code, 3 runs (49 to 145 atoms): 51 to 524 s each on 16 vCPUs (AMD EPYC, Intel Xeon).", "r²SCAN+rVV10 single point of a slab in our DFT code, 3 runs (49 to 145 atoms): 39 to 145 s each on 16 vCPUs (AMD EPYC, Intel Xeon)."]}